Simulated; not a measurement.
{"series": "Adsorption of compounds of Ta on TiN(111), with a full layer of O in the places of the next N, and H on one O in three", "what_changes": "the ligands", "about": "These values are gathered from the members' own records, and the series may have further members that aren't given here. A pair of members is compared in the methods that have both. The methods disagree on it if two put it in opposite orders, each by more than any stated margin, and it's otherwise too close to tell if one is within that margin. Signs are counted likewise. A percentage is null where the mean size is within the margin. Agreement between methods doesn't show that they're right.", "quantities": [{"quantity": "adsorption energy, in eV", "methods_and_checks": ["Plane-wave PAW DFT, with one adsorbate in a periodic slab's cell. A learned potential proposed the poses, r²SCAN+rVV10 relaxed the best, and the other functionals took its lowest structure, which they relaxed again on metals and left as it was elsewhere, so another form may be lower in them. Each value is for the lowest structure found in which the adsorbate stays whole, counted from the clean slab and the free adsorbate, and is negative for binding. A member that reacted in every start, or in effect in its lowest structure, is missing. Reactions weren't searched for and no barrier was calculated, so a member with no remark on a lower product may be only metastable too. Members can also differ in their cell, as each one's coverage shows, and unlike surfaces in their slab's thickness and in how fully they're ended."], "members": [{"member": "Ta(NMe2)5", "note": "0.6 per nm²; hydrogen-bonded; the search also met a lower product of a reaction, at -1.30 eV in r²SCAN+rVV10; its class is unchecked against measurements", "r²SCAN+rVV10": -1.0, "rev-vdW-DF2": -0.81, "vdW-DF2": -0.84}, {"member": "Ta(NtBu)(NEt2)3", "note": "0.6 per nm²; hydrogen-bonded; the search also met a lower product of a reaction, at -1.94 eV in r²SCAN+rVV10; its class is unchecked against measurements", "r²SCAN+rVV10": -1.51, "vdW-DF2": -1.17}], "agreement": {"margin": 0.05, "all methods": {"on_each_member's_sign": {"agree": 2, "disagree": 0}, "on_each_pair's_order": {"agree": 1, "disagree": 0}}, "vdW-DF2 against r²SCAN+rVV10": {"on_each_member's_sign": {"agree": 2, "disagree": 0}, "on_each_pair's_order": {"agree": 1, "disagree": 0}, "mean_difference": 0.25, "mean_absolute_difference_as_percent_of_the_mean_size": 19.9, "mean_absolute_difference_in_changes_between_members_as_percent_of_their_mean_size": 35.3}}}]}